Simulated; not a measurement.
{"formula": "La7Y5Nb4O28", "space_group": "Pm", "property": "Bader charges", "method": {"name": "r²SCAN, with Bader's analysis of the density", "program": "our DFT code", "known_error": "In our tests on over 100 crystals, our DFT code's and VASP's mean charges of an element differed by 0.01 e in the median, and by about 0.3 e at most, in perchlorates, where our DFT code's match a calculation with all the electrons."}, "notes": ["Sites are numbered by element in the order of the structure's list, and are given only where an element's atoms differ by 0.05 e or more.", "A Bader charge is not an oxidation state: in a salt it's usually smaller, and in an alloy it also counts how the atoms share the space.", "Our own script averages the atoms' charges, and gives any maximum of the density on a bond between two like atoms of a non-metal or metalloid to those atoms.", "The remaining notes are on the crystal's structure and ground state.", "In a wide-gap oxide of Ti, V, Nb, Ta, Mo or W, the gap in r²SCAN is typically 0 to 15% below the measured edge of absorption, by our tests."], "structure": {"cell": {"a": 6.581, "b": 7.7, "c": 12.609, "beta": 100.09}, "sites": [["La", "1a", 0, 0, 0], ["La", "1a", 0.2392, 0, 0.7635], ["La", "1a", 0.5055, 0, 0.4957], ["La", "2c", 0.2208, 0.2531, 0.2497], ["La", "2c", 0.7236, 0.2558, 0.749], ["Y", "1a", 0.7367, 0, 0.2625], ["Y", "1b", 0.2059, 0.5, 0.7298], ["Y", "1b", 0.4348, 0.5, 0.4953], ["Y", "1b", 0.7061, 0.5, 0.2293], ["Y", "1b", 0.9402, 0.5, 0.9978], ["Nb", "2c", 0.4743, 0.2544, 0.9992], ["Nb", "2c", 0.9686, 0.2554, 0.4946], ["O", "1a", 0.0167, 0, 0.1879], ["O", "1a", 0.3995, 0, 0.9713], ["O", "1a", 0.4332, 0, 0.3113], ["O", "1a", 0.5305, 0, 0.6823], ["O", "1a", 0.8955, 0, 0.4694], ["O", "1a", 0.9208, 0, 0.8152], ["O", "1b", 0.0044, 0.5, 0.1752], ["O", "1b", 0.068, 0.5, 0.525], ["O", "1b", 0.4301, 0.5, 0.314], ["O", "1b", 0.5023, 0.5, 0.6726], ["O", "1b", 0.5697, 0.5, 0.0363], ["O", "1b", 0.9325, 0.5, 0.8165], ["O", "2c", 0.0594, 0.2312, 0.6541], ["O", "2c", 0.1974, 0.2891, 0.0324], ["O", "2c", 0.2542, 0.232, 0.4573], ["O", "2c", 0.3806, 0.2903, 0.8423], ["O", "2c", 0.5747, 0.2164, 0.1545], ["O", "2c", 0.6925, 0.2919, 0.5261], ["O", "2c", 0.7579, 0.2367, 0.9589], ["O", "2c", 0.8749, 0.2811, 0.3379]], "relaxed_in": "r²SCAN", "starting_structure": "a guess, made by putting other elements into another crystal's structure, and relaxing or resizing it with learned potentials"}, "values": {"mean_charges_e": {"La": 2.15, "Y": 2.25, "Nb": 2.89, "O": -1.35}, "charges_of_unlike_sites_e": {"O1": -1.41, "O2": -1.31, "O3": -1.38, "O4": -1.38, "O5": -1.33, "O6": -1.36, "O7": -1.41, "O8": -1.32, "O9": -1.43, "O10": -1.42, "O11": -1.33, "O12": -1.43, "O13": -1.35, "O14": -1.32, "O15": -1.35, "O16": -1.33, "O17": -1.34, "O18": -1.31, "O19": -1.35, "O20": -1.34}, "mean_basin_volumes_Å3": {"La": 18.2, "Y": 12.5, "Nb": 9.0, "O": 14.4}}, "ground_state": {"method": "r²SCAN", "program": "our DFT code", "energy_above_hull_meV_per_atom": 0, "magnetic_order": "none"}, "notes_on_the_results": {"notes": ["The remaining notes are on the crystal's structure and ground state.", "The crystal's relaxation began in space group P1 with 44 atoms in the primitive cell, and ended within 0.03 Å of the higher symmetry of space group Pm."]}, "run_times": {"this_property": ["Our DFT code, r²SCAN single point with Bader charges (44 atoms, 72 k-points): 75 s on 16 vCPUs (AMD EPYC)."]}}